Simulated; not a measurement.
{"formula": "MgHfF6", "space_group": "R-3", "property": "orbital make-up of the electronic states", "method": {"name": "r²SCAN, with Löwdin's projections of the states", "program": "our DFT code", "known_error": "In our tests on 61 crystals, our DFT code and VASP agreed within 0.05 eV on a centre and 1 point on a share nine times in ten, but another choice of orbitals often changes a share by 10 to 60% of itself, and typically moves a centre by 0.1 eV, or by 0.3 for an early metal's d and 0.7 for a metal's p."}, "notes": ["Our DFT code projects the states on free atoms' orbitals, made orthogonal by Löwdin's method, and our own script averages over energy, so counts and shares are approximate.", "A shell's centre is the mean energy of the middle 80% of its filled states, over all its element's atoms, and its marks are the means around their 10% and 90% points. Its count includes its share of the bonds, so a formally empty shell has one too.", "What a shell has below the lowest energy that is counted, as in the 2s bands of N, O and F, is left out, so its count can be short.", "Energies are from the valence-band top, and states are counted down to −12 eV. A shell may have gaps between its marks, so its centre is a mean and needn't be a level. Weight in a distant band can pull a mark far out, and the centre too.", "The shares of the highest filled and the lowest empty state are means over any states that are degenerate with them. Those within 0.3 eV can differ, since a flatter band nearby can outweigh that state.", "The rest of the states lies in shells that aren't named, such as most elements' outer s, or in no orbital, as between the atoms. At the lowest empty state it is so large that the named shells are a poor description. Most metals' empty p shells aren't projected on, so their neighbours' counts and shares take in part of that weight.", "These states are calculated without spin–orbit coupling, which would split Hf 5d.", "The remaining notes are on the crystal's structure and ground state.", "The gap of a halide in r²SCAN is typically 25 to 35% too narrow, by our tests."], "values": {"filled_shells": {"Hf 5d": {"electrons_per_atom": 1.4, "centre_eV": -2.2, "lower_mark_eV": -3.2, "upper_mark_eV": -1.3}, "F 2p": {"electrons_per_atom": 5.6, "centre_eV": -1.26, "lower_mark_eV": -2.9, "upper_mark_eV": -0.3}}, "shares_within_0.3_eV_of_the_valence_band_top_percent": {"F 2p": 100}, "shares_within_0.3_eV_of_the_conduction_band_bottom_percent": {"Hf 5d": 79, "F 2p": 15, "the rest": 6}, "shares_of_the_highest_filled_state_percent": {"F 2p": 100}, "shares_of_the_lowest_empty_state_percent": {"the rest": 100}}, "structure": {"cell": {"a": 5.497, "c": 13.787}, "sites": [["Mg", "3a", 0, 0, 0], ["Hf", "3b", 0, 0, 0.5], ["F", "18f", 0.0021, 0.4387, 0.7496]], "relaxed_in": "r²SCAN", "starting_structure": "a guess, made by putting other elements into another crystal's structure, and relaxing or resizing it with learned potentials"}, "ground_state": {"method": "r²SCAN", "program": "our DFT code", "energy_above_hull_meV_per_atom": 0, "magnetic_order": "none"}, "run_times": {"this_property": ["Our DFT code, r²SCAN single point with density of states (8 atoms, 6×6×6 k-mesh, 12×12×12 k-mesh for the density of states): 11 s on 16 vCPUs (AMD EPYC)."]}}